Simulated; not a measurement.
{"formula": "BaTi2F10", "space_group": "C2/c", "property": "infrared spectrum", "method": {"name": "r²SCAN, from the harmonic vibrations at Γ and the Born charges", "program": "dft", "known_error": "In our tests of r²SCAN on 200 measured infrared and Raman lines of 41 crystals, half of the frequencies were within 1.6% and nine in ten within 7%, soft ones worst, but no intensity was compared with a measurement."}, "notes": ["By symmetry, the optical modes are 18Ag + 21Bg, seen in Raman spectra alone; and 17Au + 19Bu, seen in infrared spectra alone.", "Only a few kinds of bond are examined in naming a mode's motion, so it may also stretch others.", "The lines are at their harmonic, transverse frequencies. Stability away from Γ wasn't calculated. Intensities are areas, averaged over directions and for a mole of the formula as it's written. A relative one has the largest as 100, and is null where symmetry forbids the line. Brackets give the direction of the field that is absorbed. Only the main shares of the kinetic energy are given.", "The remaining notes are on the crystal's structure and ground state.", "The gap of a halide in r²SCAN is typically 25 to 35% too narrow, by our tests."], "structure": {"cell": {"a": 6.016, "b": 14.763, "c": 8.387, "beta": 107.08}, "sites": [["Ba", "4e", 0, 0.0763, 0.25], ["Ti", "8f", 0.1936, 0.343, 0.1061], ["F", "4e", 0, 0.294, 0.25], ["F", "4e", 0, 0.8026, 0.25], ["F", "8f", 0.0814, 0.3607, 0.552], ["F", "8f", 0.1621, 0.208, 0.0757], ["F", "8f", 0.1835, 0.059, 0.9854], ["F", "8f", 0.2258, 0.4294, 0.2674]], "relaxed_in": "r²SCAN", "starting_structure": "a guess, made by putting other elements into another crystal's structure, and relaxing or resizing it with learned potentials"}, "values": {"infrared_active_lines": 36, "strongest_line_cm-1": 610, "its_intensity_km_per_mol": 1124, "total_intensity_km_per_mol": 5705, "highest_polar_longitudinal_frequency_cm-1": 740, "lines": [{"frequency_cm-1": 49, "symmetry": "Bg", "relative_intensity": null, "raman_active": true, "kinetic_energy": "F 90%"}, {"frequency_cm-1": 79, "symmetry": "Bg", "relative_intensity": null, "raman_active": true, "kinetic_energy": "Ba 91%"}, {"frequency_cm-1": 79, "symmetry": "Ag", "relative_intensity": null, "raman_active": true, "kinetic_energy": "Ba 65%, F 28%"}, {"frequency_cm-1": 85, "symmetry": "Bu (⊥ b)", "relative_intensity": 4, "raman_active": false, "kinetic_energy": "F 54%, Ba 35%"}, {"frequency_cm-1": 89, "symmetry": "Bg", "relative_intensity": null, "raman_active": true, "kinetic_energy": "Ba 78%, F 17%"}, {"frequency_cm-1": 93, "symmetry": "Bg", "relative_intensity": null, "raman_active": true, "kinetic_energy": "F 76%"}, {"frequency_cm-1": 94, "symmetry": "Bu (⊥ b)", "relative_intensity": 10, "raman_active": false, "kinetic_energy": "F 59%, Ba 39%"}, {"frequency_cm-1": 95, "symmetry": "Bu (⊥ b)", "relative_intensity": 2, "raman_active": false, "kinetic_energy": "F 81%"}, {"frequency_cm-1": 100, "symmetry": "Ag", "relative_intensity": null, "raman_active": true, "kinetic_energy": "F 66%, Ba 31%"}, {"frequency_cm-1": 104, "symmetry": "Au (∥ b)", "relative_intensity": 0, "raman_active": false, "kinetic_energy": "F 86%"}, {"frequency_cm-1": 106, "symmetry": "Bg", "relative_intensity": null, "raman_active": true, "kinetic_energy": "F 87%"}, {"frequency_cm-1": 108, "symmetry": "Bu (⊥ b)", "relative_intensity": 3, "raman_active": false, "kinetic_energy": "F 82%, Ba 16%"}, {"frequency_cm-1": 110, "symmetry": "Au (∥ b)", "relative_intensity": 15, "raman_active": false, "kinetic_energy": "Ba 56%, F 40%"}, {"frequency_cm-1": 116, "symmetry": "Ag", "relative_intensity": null, "raman_active": true, "kinetic_energy": "F 92%"}, {"frequency_cm-1": 123, "symmetry": "Bu (⊥ b)", "relative_intensity": 7, "raman_active": false, "kinetic_energy": "F 67%, Ba 29%"}, {"frequency_cm-1": 128, "symmetry": "Au (∥ b)", "relative_intensity": 0, "raman_active": false, "kinetic_energy": "F 92%"}, {"frequency_cm-1": 132, "symmetry": "Bg", "relative_intensity": null, "raman_active": true, "kinetic_energy": "F 69%, Ti 26%"}, {"frequency_cm-1": 142, "symmetry": "Ag", "relative_intensity": null, "raman_active": true, "kinetic_energy": "F 92%"}, {"frequency_cm-1": 153, "symmetry": "Au (∥ b)", "relative_intensity": 0, "raman_active": false, "kinetic_energy": "F 90%"}, {"frequency_cm-1": 158, "symmetry": "Bu (⊥ b)", "relative_intensity": 3, "raman_active": false, "kinetic_energy": "F 74%, Ti 22%"}, {"frequency_cm-1": 158, "symmetry": "Bg", "relative_intensity": null, "raman_active": true, "kinetic_energy": "F 96%"}, {"frequency_cm-1": 165, "symmetry": "Ag", "relative_intensity": null, "raman_active": true, "kinetic_energy": "F 97%"}, {"frequency_cm-1": 177, "symmetry": "Bu (⊥ b)", "relative_intensity": 22, "raman_active": false, "kinetic_energy": "F 75%, Ti 23%"}, {"frequency_cm-1": 178, "symmetry": "Au (∥ b)", "relative_intensity": 2, "raman_active": false, "kinetic_energy": "F 88%"}, {"frequency_cm-1": 182, "symmetry": "Bg", "relative_intensity": null, "raman_active": true, "kinetic_energy": "F 87%"}, {"frequency_cm-1": 196, "symmetry": "Ag", "relative_intensity": null, "raman_active": true, "kinetic_energy": "F 91%"}, {"frequency_cm-1": 198, "symmetry": "Bg", "relative_intensity": null, "raman_active": true, "kinetic_energy": "F 94%"}, {"frequency_cm-1": 208, "symmetry": "Au (∥ b)", "relative_intensity": 0, "raman_active": false, "kinetic_energy": "F 79%, Ti 21%"}, {"frequency_cm-1": 214, "symmetry": "Ag", "relative_intensity": null, "raman_active": true, "kinetic_energy": "F 84%, Ti 16%"}, {"frequency_cm-1": 225, "symmetry": "Au (∥ b)", "relative_intensity": 0, "raman_active": false, "kinetic_energy": "F 86%"}, {"frequency_cm-1": 232, "symmetry": "Bu (⊥ b)", "relative_intensity": 31, "raman_active": false, "kinetic_energy": "F 87%"}, {"frequency_cm-1": 237, "symmetry": "Ag", "relative_intensity": null, "raman_active": true, "kinetic_energy": "F 71%, Ti 28%"}, {"frequency_cm-1": 243, "symmetry": "Bg", "relative_intensity": null, "raman_active": true, "kinetic_energy": "F 84%, Ti 15%"}, {"frequency_cm-1": 246, "symmetry": "Au (∥ b)", "relative_intensity": 0, "raman_active": false, "kinetic_energy": "F 90%"}, {"frequency_cm-1": 249, "symmetry": "Bg", "relative_intensity": null, "raman_active": true, "kinetic_energy": "F 72%, Ti 27%"}, {"frequency_cm-1": 255, "symmetry": "Bu (⊥ b)", "relative_intensity": 10, "raman_active": false, "kinetic_energy": "F 93%"}, {"frequency_cm-1": 257, "symmetry": "Ag", "relative_intensity": null, "raman_active": true, "kinetic_energy": "F 76%, Ti 23%"}, {"frequency_cm-1": 263, "symmetry": "Bu (⊥ b)", "relative_intensity": 4, "raman_active": false, "kinetic_energy": "F 95%"}, {"frequency_cm-1": 269, "symmetry": "Bg", "relative_intensity": null, "raman_active": true, "kinetic_energy": "F 84%, Ti 15%"}, {"frequency_cm-1": 292, "symmetry": "Bu (⊥ b)", "relative_intensity": 18, "raman_active": false, "kinetic_energy": "F 74%, Ti 25%"}, {"frequency_cm-1": 302, "symmetry": "Bu (⊥ b)", "relative_intensity": 5, "raman_active": false, "kinetic_energy": "F 83%, Ti 17%"}, {"frequency_cm-1": 308, "symmetry": "Bg", "relative_intensity": null, "raman_active": true, "kinetic_energy": "F 53%, Ti 46%"}, {"frequency_cm-1": 314, "symmetry": "Au (∥ b)", "relative_intensity": 0, "raman_active": false, "kinetic_energy": "F 86%"}, {"frequency_cm-1": 322, "symmetry": "Ag", "relative_intensity": null, "raman_active": true, "kinetic_energy": "F 80%, Ti 20%"}, {"frequency_cm-1": 337, "symmetry": "Au (∥ b)", "relative_intensity": 18, "raman_active": false, "kinetic_energy": "F 87%"}, {"frequency_cm-1": 337, "symmetry": "Bg", "relative_intensity": null, "raman_active": true, "kinetic_energy": "F 87%"}, {"frequency_cm-1": 344, "symmetry": "Ag", "relative_intensity": null, "raman_active": true, "kinetic_energy": "F 81%, Ti 19%"}, {"frequency_cm-1": 378, "symmetry": "Au (∥ b)", "relative_intensity": 3, "raman_active": false, "kinetic_energy": "F 80%, Ti 20%"}, {"frequency_cm-1": 379, "symmetry": "Bu (⊥ b)", "relative_intensity": 6, "raman_active": false, "kinetic_energy": "F 91%"}, {"frequency_cm-1": 385, "symmetry": "Ag", "relative_intensity": null, "raman_active": true, "kinetic_energy": "F 89%"}, {"frequency_cm-1": 401, "symmetry": "Bu (⊥ b)", "relative_intensity": 4, "raman_active": false, "kinetic_energy": "F 91%", "motion": "stretches Ti–F"}, {"frequency_cm-1": 403, "symmetry": "Bg", "relative_intensity": null, "raman_active": true, "kinetic_energy": "F 93%"}, {"frequency_cm-1": 405, "symmetry": "Au (∥ b)", "relative_intensity": 12, "raman_active": false, "kinetic_energy": "F 78%, Ti 22%"}, {"frequency_cm-1": 406, "symmetry": "Ag", "relative_intensity": null, "raman_active": true, "kinetic_energy": "F 69%, Ti 31%"}, {"frequency_cm-1": 431, "symmetry": "Au (∥ b)", "relative_intensity": 9, "raman_active": false, "kinetic_energy": "F 92%"}, {"frequency_cm-1": 439, "symmetry": "Bu (⊥ b)", "relative_intensity": 34, "raman_active": false, "kinetic_energy": "F 95%", "motion": "stretches Ti–F"}, {"frequency_cm-1": 449, "symmetry": "Bg", "relative_intensity": null, "raman_active": true, "kinetic_energy": "F 95%", "motion": "stretches Ti–F"}, {"frequency_cm-1": 465, "symmetry": "Ag", "relative_intensity": null, "raman_active": true, "kinetic_energy": "F 99%"}, {"frequency_cm-1": 475, "symmetry": "Bu (⊥ b)", "relative_intensity": 64, "raman_active": false, "kinetic_energy": "F 67%, Ti 33%", "motion": "stretches Ti–F"}, {"frequency_cm-1": 477, "symmetry": "Bg", "relative_intensity": null, "raman_active": true, "kinetic_energy": "F 90%", "motion": "stretches Ti–F"}, {"frequency_cm-1": 494, "symmetry": "Au (∥ b)", "relative_intensity": 41, "raman_active": false, "kinetic_energy": "F 79%, Ti 21%", "motion": "stretches Ti–F"}, {"frequency_cm-1": 502, "symmetry": "Ag", "relative_intensity": null, "raman_active": true, "kinetic_energy": "F 61%, Ti 39%", "motion": "stretches Ti–F"}, {"frequency_cm-1": 504, "symmetry": "Bg", "relative_intensity": null, "raman_active": true, "kinetic_energy": "F 82%, Ti 18%", "motion": "stretches Ti–F"}, {"frequency_cm-1": 522, "symmetry": "Bu (⊥ b)", "relative_intensity": 23, "raman_active": false, "kinetic_energy": "F 78%, Ti 22%", "motion": "stretches Ti–F"}, {"frequency_cm-1": 530, "symmetry": "Ag", "relative_intensity": null, "raman_active": true, "kinetic_energy": "F 95%", "motion": "stretches Ti–F"}, {"frequency_cm-1": 535, "symmetry": "Au (∥ b)", "relative_intensity": 2, "raman_active": false, "kinetic_energy": "F 61%, Ti 39%", "motion": "stretches Ti–F"}, {"frequency_cm-1": 539, "symmetry": "Bg", "relative_intensity": null, "raman_active": true, "kinetic_energy": "F 89%", "motion": "stretches Ti–F"}, {"frequency_cm-1": 604, "symmetry": "Au (∥ b)", "relative_intensity": 48, "raman_active": false, "kinetic_energy": "F 81%, Ti 19%", "motion": "stretches Ti–F"}, {"frequency_cm-1": 610, "symmetry": "Bu (⊥ b)", "relative_intensity": 100, "raman_active": false, "kinetic_energy": "F 68%, Ti 32%", "motion": "stretches Ti–F"}, {"frequency_cm-1": 618, "symmetry": "Bg", "relative_intensity": null, "raman_active": true, "kinetic_energy": "F 72%, Ti 28%", "motion": "stretches Ti–F"}, {"frequency_cm-1": 629, "symmetry": "Bu (⊥ b)", "relative_intensity": 4, "raman_active": false, "kinetic_energy": "F 97%", "motion": "stretches Ti–F"}, {"frequency_cm-1": 636, "symmetry": "Ag", "relative_intensity": null, "raman_active": true, "kinetic_energy": "F 57%, Ti 43%", "motion": "stretches Ti–F"}, {"frequency_cm-1": 653, "symmetry": "Bg", "relative_intensity": null, "raman_active": true, "kinetic_energy": "F 75%, Ti 25%", "motion": "stretches Ti–F"}, {"frequency_cm-1": 671, "symmetry": "Ag", "relative_intensity": null, "raman_active": true, "kinetic_energy": "F 70%, Ti 30%", "motion": "stretches Ti–F"}, {"frequency_cm-1": 683, "symmetry": "Au (∥ b)", "relative_intensity": 0, "raman_active": false, "kinetic_energy": "F 59%, Ti 41%", "motion": "stretches Ti–F"}]}, "ground_state": {"method": "r²SCAN", "program": "dft", "energy_above_hull_meV_per_atom": 32, "magnetic_order": "none"}, "notes_on_the_results": {"notes": ["The Born charges, as means over directions and each element's atoms, are 2.91 for Ba, 4.49 for Ti and −1.19 for F. A line's dipole needn't follow from the mean Born charges, since their principal values run from −2.87 to −0.52 for F."]}, "run_times": {"this_property": ["r²SCAN DFPT Γ-point phonons, permittivity and Born charges with their ground state (26 atoms, 40 k-points, further k-points of its own for the field's response): 66 s on 16 vCPUs (AMD EPYC)."]}}